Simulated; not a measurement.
{"series": "Pairs of Si on a site of N with a defect on a site of Si in β-Si3N4, at the charge -2", "what_changes": "the partner", "about": "These values are gathered from the members' own records, and the series may have further members that aren't given here. A pair of members is compared in the methods that have both. The methods disagree on it if two put it in opposite orders, each by more than any stated margin, and it's otherwise too close to tell if one is within that margin. Signs are counted likewise. A percentage is null where the mean size is within the margin. Agreement between methods doesn't show that they're right.", "quantities": [{"quantity": "the relaxation volume with the Fermi level tied to the valence band's edge, in Å³", "methods_and_checks": ["Plane-wave PAW DFT, from supercells' stresses, with each method on its own lattice. Against measurements, and as a share of their mean size, HSE06 missed the volumes of 12 dopants in Si, Ge, GaAs and diamond by 20% on average, the pressure shifts of 16 levels in Si, Ge, GaAs and InP by 19%, and the traceless dipoles of 6 defects in Si and diamond by 26%, with every clear sign right. Most of those levels' shifts are largely the band's own. No other host was checked, and so no oxide or nitride."], "members": [{"member": "Al on a site of Si", "note": "In the search this pair lay above its separated parts at every Fermi level, so it isn't bound, and would last only while they can't move.", "HSE06": 14.9, "DD-r²SCAN": 14.9, "r²SCAN": 15.3}, {"member": "Hf on a site of Si", "HSE06": 14.4, "DD-r²SCAN": 14.7, "r²SCAN": 14.8}], "agreement": {"margin": 0.7, "all methods": {"on_each_member's_sign": {"agree": 2, "disagree": 0}, "on_each_pair's_order": {"agree": 0, "disagree": 0, "too_close_to_tell": 1}}, "DD-r²SCAN against HSE06": {"on_each_member's_sign": {"agree": 2, "disagree": 0}, "on_each_pair's_order": {"agree": 0, "disagree": 0, "too_close_to_tell": 1}, "mean_difference": 0.15, "mean_absolute_difference_as_percent_of_the_mean_size": 1.0, "mean_absolute_difference_in_changes_between_members_as_percent_of_their_mean_size": null}, "r²SCAN against HSE06": {"on_each_member's_sign": {"agree": 2, "disagree": 0}, "on_each_pair's_order": {"agree": 0, "disagree": 0, "too_close_to_tell": 1}, "mean_difference": 0.4, "mean_absolute_difference_as_percent_of_the_mean_size": 2.7, "mean_absolute_difference_in_changes_between_members_as_percent_of_their_mean_size": null}}}]}